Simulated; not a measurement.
{"reaction": "GeCl2(NH2)2 + NH3 → GeCl(NH2)3 + HCl", "what": "Protolysis in the gas: the NH2 of NH3 takes the place of Cl on Ge, and that leaves with its H.", "about": "One reaction of two uncharged molecules in the gas. The first is a precursor for atomic layer or chemical vapour deposition, a fragment of one or the product of its earlier exchanges, and the other a co-reactant, etchant, by-product or radical that it may meet. Such reactions run where doses overlap, and are only analogues of those on a surface. The reaction was listed by rule, so the same pair may react faster in another way, and its molecules may never have been made. Each is taken as a monomer, though some, such as BH3 and many of Al's, dimerise. Formulas show which atoms are joined, and no multiple bonds.", "method": {"program": "PySCF 2.15.1, in Gaussian basis sets with density fitting. Elements beyond Kr have scalar-relativistic core potentials, and lighter ones no relativity.", "search": "The learned potential OrbMol-v2 searched each molecule's shapes, conformers and spins. It sought the path from random guesses with the bonds half made, and by drawing the free molecules together, and followed each saddle down on both sides. Isomers of one complex are taken to interconvert freely.", "structures": "The lowest few forms of each molecule and the lowest path's saddles were relaxed in ωB97X-D3(BJ), in def2-TZVP with def2-SVP on C and H. So were that path's intermediates, and the reactants' complex and the deepest one where the potential binds them by over 34 kJ/mol, in one whole spin. That functional also gave the harmonic vibrations (by finite differences), the dipoles, the Mayer bond orders and the Hirshfeld charges, whose free atoms are spherical, spin-restricted Hartree–Fock ones.", "energies": "Single points on those structures in def2-TZVPD, with no counterpoise correction. ωB97M-V is the main method, and each molecule has the spin that is lowest in it. Open shells are unrestricted, and so is a singlet saddle, pair's complex or molecule with a partly filled d shell, where ωB97X-D3(BJ) finds that lower. Those states were tested for stability only in that functional, from which the others start. The d⁰ molecules of Cr, Ru and Os were tested too, unless a doubt says otherwise, but are taken as open shells only where all four functionals prefer that by 8 kJ/mol or more, since exact exchange favours it. Other singlet molecules are restricted and untested. r²SCAN has no exact exchange, and usually puts barriers too low. Spin–orbit coupling is left out, but for the levels of free O, OH and halogen atoms, which are from separate first-order PBE0 runs in our DFT code.", "CCSD(T)": "On restricted Hartree–Fock orbitals with a frozen core, in def2-TZVPP, plus MP2's change on going to def2-QZVPP. It isn't extrapolated to a complete basis. Transition metals' outer s and p shells, and the d shells of Ga to Br and In to I, are correlated in these valence bases with no counterpoise correction, which overbinds their saddles and complexes (by up to 26 kJ/mol, or 39%, in a few tests in MP2).", "thermal_terms": "Ideal gases at 1 bar, of rigid rotors with unscaled harmonic vibrations, each in one conformer. The entropy of modes under about 100 cm⁻¹ is damped by Grimme's formula. All the methods share these terms.", "rates": "Transition-state theory from the free reactants over each saddle, with Eckart's tunnelling. That is in series with their meeting, as hard spheres 5 Å across, and with the products' parting, by detailed balance with such a meeting (or for a single product, with its falling apart at kT/h). They're forward rates, in the limit of high pressure, with any complex in a steady state. An error of 10 kJ/mol changes one eightfold at 300 °C. The shared entropies' error can be tenfold too, and isn't in the spread."}, "known_errors": ["Against measurements on small molecules, ωB97M-V missed three of our five marks. Its reaction enthalpies are off by 7 kJ/mol on average (8%) in 27 cases with no transition metal, which passed, and by 20 (24%) in 14 with one, which missed. Its 16 rates of abstraction are off threefold on average, which passed. Its 12 other rates are off twentyfold, and their changes between like cases by 106%, which missed. The worst are its only two of transition metals: Ti(NMe2)4 with NH3 is ten million times too slow, for no known reason, and Fe(CO)4 with H2, which changes spin, 20,000 times too fast. Its 20 activation energies are off by 7 kJ/mol (42%), which missed. In that order CCSD(T), which lacks that Ti case, is off by 6%, 16%, elevenfold, eightfold and 21%. Four more cases have no calculated rate. Nearly all the rates are of silanes and germanes, and none is of Mo, W, Ru, Rh or Ir, nor of an exchange between centres, a silylation, an addition to an oxo or a transfer of O.", "In 47 random cases with a rate, most of them small, a separate search from other random starts gave one over ten times higher in 1 (2%), by 300,000 times, and over ten times lower in 2.", "DFT refines only the potential's lowest saddle for a stage, unless that fails. "], "molecules": {"GeCl2(NH2)2": {"spin": "singlet", "reacting_bonds": ["Ge–Cl 2.14 Å, order 1.05"], "charges_e": ["Ge +0.49"], "dipole_D": 1.84, "symmetry_number": 2}, "NH3": {"spin": "singlet", "reacting_bonds": ["H–N 1.01 Å, order 1.00"], "dipole_D": 1.7, "symmetry_number": 3}, "GeCl(NH2)3": {"spin": "singlet", "reacting_bonds": ["Ge–N 1.82 Å, order 1.16"], "charges_e": ["Ge +0.52"], "dipole_D": 0.41, "symmetry_number": 3}, "HCl": {"spin": "singlet", "reacting_bonds": ["H–Cl 1.28 Å, order 0.99"], "dipole_D": 1.26, "symmetry_number": 1}}, "reaction_enthalpy_at_298_K_kJ_mol": {"ωB97M-V": 54.9, "PW6B95-D3(BJ)": 58.9, "PBE0-D3(BJ)": 57.9, "r²SCAN-D4": 58.4, "CCSD(T)": 51.6, "range": "7.3 kJ/mol, 13% of their mean size", "signs": "agree"}, "of_which_zero_point_kJ_mol": -8.7, "reaction_entropy_at_298_K_J_mol_K": -1.2, "ωB97M-V_reaction_free_energy_at_1_bar_kJ_mol": {"100 °C": 55.6, "200 °C": 56.0, "300 °C": 56.2, "400 °C": 56.4}, "paths": [{"whole_spin": "singlet", "tries": 276, "path": "The lowest found. A lower one may exist.", "stages": [{"saddle_between": "the reactants' complex and the products' complex, by descents in DFT", "imaginary_mode_cm-1": "360i", "enthalpy_over_the_free_reactants_at_298_K_kJ_mol": {"ωB97M-V": 20.4, "PW6B95-D3(BJ)": 23.9, "PBE0-D3(BJ)": 10.8, "r²SCAN-D4": 7.9, "CCSD(T)": 20.0, "range": "16.0 kJ/mol, 96% of their mean size", "signs": "agree"}, "of_which_zero_point_kJ_mol": -3.4, "entropy_at_298_K_J_mol_K": -158.6, "parting": ["Ge–Cl 3.38 Å, order 0.12", "H–N 1.41 Å, order 0.30"], "forming": ["Ge–N 1.87 Å, order 0.94", "H–Cl 1.47 Å, order 0.67"], "charge_on_the_first_reactants_atoms_e": -0.16, "structure_Å": "N 0.00 0.00 0.00; H 0.43 -0.34 -0.85; H 0.57 -0.21 0.81; Ge -0.59 1.71 -0.05; N 0.40 3.19 0.22; H 0.92 3.52 -0.59; H 1.00 3.14 1.03; Cl -1.54 1.96 -1.95; Cl 0.34 1.37 3.18; N -1.82 1.77 1.37; H -0.87 1.58 2.39; H -2.50 1.01 1.34; H -2.29 2.66 1.46"}], "lowest_complexes_found": [{"what": "the products' complex", "enthalpy_over_the_free_reactants_at_298_K_kJ_mol": {"ωB97M-V": 23.5, "PW6B95-D3(BJ)": 27.4, "PBE0-D3(BJ)": 18.2, "r²SCAN-D4": 17.2, "range": "10.2 kJ/mol, 47% of their mean size", "signs": "agree"}, "entropy_at_298_K_J_mol_K": -144.2, "parting": ["Ge–Cl 3.54 Å, order 0.08", "H–N 1.69 Å, order 0.13"], "forming": ["Ge–N 1.84 Å, order 1.01", "H–Cl 1.35 Å, order 0.83"], "charge_on_the_first_reactants_atoms_e": -0.09}]}], "rates": {"°C": [100, 200, 300, 400], "log10_rate_constant_cm3_per_molecule_and_s": {"ωB97M-V": [-17.7, -16.9, -16.4, -16.0], "PW6B95-D3(BJ)": [-18.2, -17.3, -16.7, -16.2], "PBE0-D3(BJ)": [-17.6, -16.1, -15.5, -15.2], "r²SCAN-D4": [-17.7, -16.0, -15.3, -15.0], "CCSD(T)": [-17.6, -16.8, -16.3, -15.9], "range": [0.6, 1.3, 1.4, 1.2]}, "ωB97M-V_log10_chance_per_collision": [-8.5, -7.7, -7.2, -6.8], "ωB97M-V_limited_at_300_°C_by": "a saddle", "ωB97M-V_tunnelling_factor_at_the_highest_saddle": [1.0, 1.0, 1.0, 1.0]}, "run_times": ["search over shapes, conformers and spins, with the learned potential OrbMol-v2, 4 runs (2 to 11 atoms): 10 to 48 s each on 4 vCPUs (AMD EPYC).", "ωB97X-D3(BJ) relaxations and vibrations, and single points in four functionals, in PySCF, 2 runs (9 to 11 atoms): 266 to 899 s each on 8 vCPUs (AMD EPYC, Intel Xeon).", "ωB97X-D3(BJ) relaxations and vibrations, and single points in four functionals, in PySCF, 2 runs (2 to 4 atoms): 8 to 16 s each on 4 vCPUs (AMD EPYC).", "search for a reaction's path, with the learned potential OrbMol-v2, 2 runs (13 atoms): 356 to 626 s each on 16 vCPUs (AMD EPYC).", "ωB97X-D3(BJ) saddle search and vibrations, and single points in four functionals, in PySCF (13 atoms): 1,728 s on 8 vCPUs (AMD EPYC).", "ωB97X-D3(BJ) relaxation of a complex, its vibrations, and single points in four functionals, in PySCF (13 atoms): 971 s on 8 vCPUs (AMD EPYC).", "CCSD(T) in a triple-zeta basis, and MP2 in that and a quadruple-zeta one, in PySCF, 2 runs (11 to 13 atoms): 547 to 1,935 s each on 16 vCPUs (AMD EPYC, Intel Xeon).", "CCSD(T) in a triple-zeta basis, and MP2 in that and a quadruple-zeta one, in PySCF (9 atoms): 794 s on 8 vCPUs (AMD EPYC).", "CCSD(T) in a triple-zeta basis, and MP2 in that and a quadruple-zeta one, in PySCF, 2 runs (2 to 4 atoms): 4 to 8 s each on 4 vCPUs (AMD EPYC)."]}